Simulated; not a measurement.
{"subject": "Segregation of Nb to the Σ17 (530)[001] symmetric tilt boundary of Mo (bcc)", "series": ["Guests at the Σ17 (530)[001] symmetric tilt boundary of Mo (bcc), in which the guest changes", "Nb at the grain boundaries of Mo (bcc), in which the boundary changes", "Nb at the Σ17 (530)[001] symmetric tilt boundary of bcc metals, in which the host changes"], "method": "Plane-wave PAW r²SCAN, at a cutoff of 450 eV, with no spin–orbit coupling, zero-point energy or entropy. The periodic cell has 144 sites and one guest for every 0.87 nm² of the boundary, 9.5 Å from its images. Its size is fixed, and its second boundary, whose atoms are held, is 13.2 Å away. The learned potential PET-MAD proposed forms at the boundary from 22 starts. r²SCAN relaxed 7 of those forms, mostly the likeliest to be lowest. The perfect crystal, in a cell of 128 sites, was searched likewise. The starts had the guest both on sites and in holes, and an atom that it replaces goes to the perfect crystal. A guest beside a vacancy wasn't tried, and a large one may lie lower there. Relaxations ran to 0.015 eV/Å, looser than the program's default, on 4 k-points with a Gaussian smearing of 0.25 eV. Each energy is a single point on 25 k-points, at a smearing of 0.15 eV, with a search for lower electronic states, extrapolated to no smearing. In those the program solves a few k-points and interpolates to the rest, which isn't its default, and the search's trials take a coarser mesh. The other cells' meshes are about as dense. The other methods are such single points on r²SCAN's lowest structures, scaled to their own volume of Mo: PBEsol (300 eV, lengths × 0.9932) and RPBE (300 eV, lengths × 1.008). Neighbours are an element's atoms up to 1.25 times as far as its nearest. A segregation energy is a form's energy less that of the guest's lowest form in the perfect crystal, so a negative one means that the boundary binds it. Whether the guest would dissolve or precipitate isn't tested.", "known_errors": "In our tests on 14 cases in metals, twice the area moved the lowest segregation energy by 0.04 eV on average (6% of the mean size, and at most 0.20 eV), and the change in the work of separation by 0.05 eV on average (5% of the mean size, and at most 0.39 eV). Harder searches on other potentials found a form over 0.05 eV lower, in the bulk or at the boundary, in none of 40 random cases, and on the faces in 1 of 40.", "lab_check": "This sort missed its lab check, of segregation energies in metals. Differences between guests' enthalpies in one metal were off by 0.43 eV, or 139% of their measured size. The median of three of our higher-energy boundaries stood for a polycrystal. Ours is the lowest site's energy at 0 K, while a measurement is made hot, and averages over many sites.", "clean_boundary": {"method": "r²SCAN", "crystal": "bcc", "sigma": 17, "disorientation_deg": 28.07, "energy_J_m2": 2.053, "excess_volume_A": 0.22, "work_of_separation_J_m2": 4.55, "roomiest_hole_radius_A": 2.0, "roomiest_hole_radius_in_the_bulk_A": 1.76, "repeat_in_coincidence_cells": 1, "found_by": "A search of 2,924 trials on interatomic potentials, ranked by the learned PET-MAD, varied the grains' slide, the boundary's number of atoms and its repeat, at the crystal's composition. r²SCAN relaxed the lowest candidates, and this is the lowest of those that ended soundly, or the simplest that ties with it."}, "in_the_perfect_crystal": [{"form": "in place of Mo", "r²SCAN": {"site_without_the_guest": {"neighbours": "14 Mo at a mean 2.91 Å", "Voronoi_volume_A3": 15.6}, "guest_to_neighbours_A": {"Mo": [2.75, 2.75, 2.75, 2.75, 2.75, 2.75, 2.75, 2.75, 3.16, 3.16, 3.16, 3.16, 3.16, 3.16]}, "guest_Voronoi_volume_A3": 15.9, "largest_move_of_the_host_A": 0.02, "guest_Bader_charge_e": 0.69}}], "at_the_boundary": [{"form": "in place of Mo, 0.7 Å from the plane (the roomiest site)", "such_places_per_nm2": 6.91, "r²SCAN": {"site_without_the_guest": {"neighbours": "13 Mo at a mean 2.99 Å", "Voronoi_volume_A3": 17.6}, "guest_to_neighbours_A": {"Mo": [2.71, 2.74, 2.79, 2.82, 2.85, 2.86, 3.13, 3.15, 3.18, 3.19, 3.2, 3.28, 3.37]}, "guest_Voronoi_volume_A3": 18.1, "largest_move_of_the_host_A": 0.06, "guest_Bader_charge_e": 0.74, "segregation_energy_eV": -0.21}}, {"form": "in place of Mo, 3.0 Å from the plane", "such_places_per_nm2": 6.91, "r²SCAN": {"site_without_the_guest": {"neighbours": "14 Mo at a mean 2.93 Å", "Voronoi_volume_A3": 16.2}, "guest_to_neighbours_A": {"Mo": [2.69, 2.75, 2.76, 2.77, 2.79, 2.82, 2.84, 3.06, 3.07, 3.07, 3.16, 3.16, 3.21, 3.21]}, "guest_Voronoi_volume_A3": 16.6, "largest_move_of_the_host_A": 0.1, "guest_Bader_charge_e": 0.71, "segregation_energy_eV": -0.02}}, {"form": "in place of Mo, 1.9 Å from the plane", "such_places_per_nm2": 6.91, "r²SCAN": {"site_without_the_guest": {"neighbours": "14 Mo at a mean 2.96 Å", "Voronoi_volume_A3": 16.7}, "guest_to_neighbours_A": {"Mo": [2.67, 2.72, 2.74, 2.8, 2.89, 2.9, 2.94, 2.97, 3.14, 3.18, 3.19, 3.27, 3.28, 3.29]}, "guest_Voronoi_volume_A3": 17.5, "largest_move_of_the_host_A": 0.16, "guest_Bader_charge_e": 0.71, "segregation_energy_eV": 0.0}}, {"form": "in place of Mo, 3.6 Å from the plane", "such_places_per_nm2": 6.91, "r²SCAN": {"site_without_the_guest": {"neighbours": "13 Mo at a mean 2.88 Å", "Voronoi_volume_A3": 15.5}, "guest_to_neighbours_A": {"Mo": [2.6, 2.69, 2.72, 2.74, 2.75, 2.77, 2.77, 2.78, 3.13, 3.15, 3.15, 3.15, 3.22]}, "guest_Voronoi_volume_A3": 15.8, "largest_move_of_the_host_A": 0.04, "guest_Bader_charge_e": 0.65, "segregation_energy_eV": 0.12}}, {"form": "in place of Mo, 2.6 Å from the plane", "such_places_per_nm2": 6.91, "r²SCAN": {"site_without_the_guest": {"neighbours": "12 Mo at a mean 2.85 Å", "Voronoi_volume_A3": 15.5}, "guest_to_neighbours_A": {"Mo": [2.55, 2.67, 2.68, 2.76, 2.76, 2.77, 2.78, 2.86, 3.13, 3.14, 3.15, 3.16]}, "guest_Voronoi_volume_A3": 15.9, "largest_move_of_the_host_A": 0.05, "guest_Bader_charge_e": 0.62, "segregation_energy_eV": 0.13}}, {"form": "in place of Mo, 1.6 Å from the plane (the tightest site)", "such_places_per_nm2": 6.91, "r²SCAN": {"site_without_the_guest": {"neighbours": "8 Mo at a mean 2.71 Å", "Voronoi_volume_A3": 15.4}, "guest_to_neighbours_A": {"Mo": [2.48, 2.61, 2.7, 2.72, 2.75, 2.75, 2.88, 3.08, 3.08, 3.09]}, "guest_Voronoi_volume_A3": 15.8, "largest_move_of_the_host_A": 0.14, "guest_Bader_charge_e": 0.58, "segregation_energy_eV": 0.28}}], "lowest_form": {"segregation_energy_eV": {"r²SCAN": -0.21, "PBEsol": -0.17, "RPBE": -0.17}, "agreement": "The methods agree on the sign. In r²SCAN, PBEsol and RPBE the boundary binds the guest. They span 0.04 eV, or 19% of the largest."}, "cohesion": {"method": "The cell is parted at the weakest cut that was found for the clean boundary (others may be as weak) by 13 Å of vacuum, with a dipole correction, and relaxed. The change in the work of separation is the guest's energy on the faces less that in its lowest form at the boundary (Rice and Wang's measure), so a positive one strengthens it and a negative one embrittles it. This is ideal brittle parting, with no plasticity, and it matters only as far as the guest gathers there. r²SCAN relaxed 5 of the potential's forms on the faces.", "lab_check": "This sort passed its lab check, of the sign of a guest's effect on cohesion in metals. Most of those measurements are loose, and the size of the change is unchecked.", "with_the_guest_in_its_lowest_form_on_or_just_under_either_face": {"form": "in place of Mo, 0.8 Å beneath the outermost plane of a face, though open to the vacuum", "r²SCAN": {"site_without_the_guest": {"neighbours": "10 Mo at a mean 2.86 Å"}, "guest_to_neighbours_A": {"Mo": [2.73, 2.73, 2.78, 2.78, 2.78, 2.78, 3.16, 3.16, 3.16, 3.18]}, "largest_move_of_the_host_A": 0.05, "guest_Bader_charge_e": 0.5, "change_in_work_function_eV": 0.0, "segregation_energy_eV": -0.2}, "change_in_work_of_separation_eV_per_guest": {"r²SCAN": 0.01, "PBEsol": -0.02, "RPBE": 0.02}, "at_this_coverage": {"r²SCAN": {"J_m2": 0.0, "percent_of_the_clean_work": 0.0}}, "agreement": "In r²SCAN, PBEsol and RPBE the value is within 0.05 eV of zero."}, "with_the_guest_left_where_that_cut_finds_it": {"form": "in place of Mo, 0.3 Å beneath the outermost plane of a face", "r²SCAN": {"site_without_the_guest": {"neighbours": "10 Mo at a mean 2.84 Å"}, "guest_to_neighbours_A": {"Mo": [2.63, 2.64, 2.77, 2.77, 2.78, 2.79, 3.13, 3.16, 3.16, 3.18]}, "largest_move_of_the_host_A": 0.1, "guest_Bader_charge_e": 0.54, "change_in_work_function_eV": -0.01, "segregation_energy_eV": -0.14}, "change_in_work_of_separation_eV_per_guest": {"r²SCAN": 0.07, "PBEsol": 0.04, "RPBE": 0.07}, "at_this_coverage": {"r²SCAN": {"J_m2": 0.01, "percent_of_the_clean_work": 0.3}}, "agreement": "In r²SCAN and RPBE it raises the work of this parting, which isn't the easiest. In PBEsol the value is within 0.05 eV of zero. They span 0.03 eV, or 43% of the largest."}}, "structure": {"about": "The lowest form at the boundary, relaxed in r²SCAN, in Å, from the guest outwards. The boundary is normal to z.", "cell": [[9.452, 0.0, 0.0], [4.726, 9.186, 0.0], [0.0, 0.0, 26.369]], "atoms": "Nb 0.00 0.00 0.00; Mo 1.10 -2.24 -1.05; Mo 1.50 2.29 0.06; Mo -0.90 -2.39 1.11; Mo -1.66 2.28 0.06; Mo 1.31 0.51 -2.48; Mo -1.25 0.28 2.55; Mo -1.86 0.51 -2.47; Mo 3.15 0.05 -0.05; Mo -2.07 -2.18 -1.03; Mo -3.19 0.07 -0.08; Mo 1.92 0.29 2.54; Mo 0.29 2.42 2.19; Mo -0.26 2.69 -2.01; Mo 2.26 -2.32 1.10; Mo -0.37 -1.61 -3.07; Mo 0.50 -1.86 3.15; Mo -2.86 2.41 2.19; Mo 2.88 2.70 -2.01; Mo 2.79 -1.61 -3.08; Mo -2.65 -1.88 3.17; Mo -0.46 -4.34 -1.37; Mo 3.45 2.42 2.19; Mo 0.76 -4.54 1.23; Mo -4.03 -2.32 1.10; Mo -0.33 1.07 -4.66; Mo 0.41 0.80 4.76; Mo -3.52 -1.61 -3.07; Mo -4.39 0.27 2.53; Mo 4.45 0.51 -2.47; Mo 4.65 2.25 0.05; Mo 3.65 -1.87 3.16; Mo -2.41 -4.54 1.25; Mo -1.17 3.00 4.23; Mo 1.24 3.23 -4.13; Mo 1.21 -3.82 -3.61; Mo 1.23 -1.09 -5.22; Mo -2.73 0.79 4.76; Mo 2.81 1.06 -4.66; Mo 1.99 3.00 4.23; Mo -1.08 -4.07 3.63; Mo -1.13 -1.35 5.28; Mo -1.91 3.23 -4.13; Mo -1.94 -3.81 -3.60; Mo -1.92 -1.09 -5.22; Mo -5.22 -2.19 -1.03; Mo -3.61 -4.33 -1.37; Mo 2.01 -1.35 5.28; Mo 2.07 -4.06 3.61; Mo -3.49 1.07 -4.66; Mo 3.57 0.80 4.76; Mo -0.35 -3.25 -5.74; Mo 0.45 -3.51 5.81; Mo 4.39 3.23 -4.13; Mo -4.23 -4.06 3.62; Mo 6.03 2.70 -2.01; Mo -4.29 -1.35 5.28; Mo 1.23 1.61 -6.82; Mo -1.14 1.35 6.90; Mo 2.80 -3.25 -5.74; Mo -1.92 1.61 -6.82; Mo -5.55 -4.53 1.23; Mo 0.44 3.52 6.37; Mo 5.14 2.99 4.23; Mo 2.01 1.35 6.89; Mo -5.09 -3.81 -3.60; Mo -2.71 -3.51 5.82; Mo -0.34 3.77 -6.30; Mo -5.07 -1.09 -5.22; Mo -0.35 -0.54 -7.38; Mo -3.50 -3.25 -5.74; Mo 0.44 -0.81 7.45; Mo -2.72 3.52 6.37; Mo 2.81 3.77 -6.30; Mo 2.80 -0.54 -7.38; Mo -2.71 -0.81 7.45; Mo 3.59 3.52 6.37; Mo -6.75 -4.33 -1.37; Mo -3.50 -0.54 -7.37; Mo 4.39 1.61 -6.82; Mo 3.59 -0.81 7.45; Mo 1.23 -2.70 -7.91; Mo -1.92 -2.71 -7.91; Mo -1.13 -2.97 7.97; Mo 5.16 1.35 6.90; Mo 2.02 -2.97 7.97; Mo -5.86 -3.51 5.82; Mo -0.32 2.14 -8.97; Mo 0.43 1.90 9.06; Mo 5.96 3.77 -6.30; Mo -1.14 4.06 8.53; Mo -4.29 -2.97 7.97; Mo 1.25 4.34 -8.44; Mo 1.17 0.02 -9.57; Mo 2.83 2.14 -8.97; Mo -2.72 1.90 9.06; Mo -1.11 -0.25 9.59; Mo 2.01 4.06 8.53; Mo -1.90 4.34 -8.44; Mo -1.98 0.02 -9.57; Mo -5.07 -2.71 -7.91; Mo 2.04 -0.25 9.59; Mo -3.47 2.13 -8.97; Mo 3.59 1.89 9.06; Mo -0.42 -2.18 -10.03; Mo 0.47 -2.45 10.12; Mo 4.40 4.34 -8.44; Mo -4.26 -0.25 9.59; Mo 4.32 0.02 -9.57; Mo 2.73 -2.18 -10.03; Mo -2.68 -2.45 10.12; Mo 5.16 4.06 8.53; Mo -3.57 -2.18 -10.03; Mo 1.38 2.72 -11.00; Mo -1.78 2.72 -11.00; Mo -1.20 2.42 11.18; Mo 1.33 -4.33 -10.66; Mo 1.95 2.42 11.18; Mo -1.82 -4.33 -10.66; Mo -1.19 -4.57 10.72; Mo 1.96 -4.57 10.72; Mo 0.55 0.26 11.81; Mo -5.83 -2.45 10.12; Mo -0.66 0.48 -11.96; Mo -2.61 0.26 11.81; Mo 4.53 2.72 -11.00; Mo 2.49 0.48 -11.96; Mo 0.97 -1.72 -12.09; Mo -0.99 -1.87 12.15; Mo 3.70 0.26 11.81; Mo -2.18 -1.72 -12.09; Mo -4.35 -4.57 10.72; Mo 2.16 -1.87 12.15; Mo 5.10 2.42 11.18; Mo -4.97 -4.33 -10.66; Mo -3.81 0.48 -11.96; Mo -4.14 -1.87 12.15; Mo -5.33 -1.72 -12.09; Mo 0.18 2.87 -13.13; Mo 0.13 -4.11 13.11; Mo -2.97 2.87 -13.13; Mo 3.33 2.87 -13.13; Mo -3.02 -4.11 13.11; Mo -6.17 -4.11 13.11"}, "run_times": ["relaxations with the learned potential PET-MAD, which propose the guest's sites, 3 runs (128 to 144 atoms): 68 to 198 s each on 16 vCPUs (AMD EPYC).", "r²SCAN relaxation, 13 runs (128 to 144 atoms): 177 to 837 s each on 8 vCPUs (AMD EPYC, Intel Xeon).", "r²SCAN single point, with a search for lower electronic states, in the DFT code, 9 runs (128 to 144 atoms): 340 to 1,635 s each on 16 vCPUs (AMD EPYC, Intel Xeon).", "PBEsol stresses of the perfect crystal, for its lattice, in the DFT code (1 atoms): 5 s on 16 vCPUs (AMD EPYC).", "PBEsol single point, with a search for lower electronic states, in the DFT code, 3 runs (128 to 144 atoms): 23 to 26 s each on one H200.", "PBEsol single point, with a search for lower electronic states, in the DFT code, 3 runs (128 to 144 atoms): 144 to 1,068 s each on 16 vCPUs (AMD EPYC, Intel Xeon, Intel Xeon 6975P-C).", "RPBE stresses of the perfect crystal, for its lattice, in the DFT code (1 atoms): 4 s on 16 vCPUs (AMD EPYC).", "RPBE single point, with a search for lower electronic states, in the DFT code, 3 runs (128 to 144 atoms): 28 to 32 s each on one H200.", "RPBE single point, with a search for lower electronic states, in the DFT code, 4 runs (128 to 144 atoms): 100 to 868 s each on 16 vCPUs (AMD EPYC, AMD EPYC 9R45, Intel Xeon, Intel Xeon 6975P-C).", "r²SCAN relaxation, in which at least one calculation stopped for want of memory: 581 s on 8 vCPUs (AMD EPYC).", "r²SCAN relaxation (144 atoms): 20 s on one H200.", "r²SCAN relaxation, 6 runs (144 to 145 atoms): 313 to 1,253 s each on 16 vCPUs (AMD EPYC, Intel Xeon).", "r²SCAN single point, with a search for lower electronic states, in the DFT code (144 atoms): 78 s on one H200.", "r²SCAN single point, with a search for lower electronic states, in the DFT code, in which at least one calculation stopped for want of memory, 3 runs: 165 to 442 s each on 16 vCPUs (AMD EPYC, Intel Xeon).", "r²SCAN single point, with a search for lower electronic states, in the DFT code, 3 runs (144 atoms): 963 to 2,725 s each on 32 vCPUs (AMD EPYC, Intel Xeon).", "PBEsol single point, with a search for lower electronic states, in the DFT code (144 atoms): 29 s on one H100."]}